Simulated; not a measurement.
{"formula": "Hf6IrSe2", "space_group": "P-62m", "property": "plasma frequency and Fermi velocity", "method": {"name": "r²SCAN", "program": "The DFT code and BoltzTraP2 26.3.1", "known_error": "In our tests on 28 metals, its plasma frequencies missed the measured ones by 13% in the median and were mostly too high, most of all in the magnets Fe and FeSn, at 1.7 and 2.6 times the measured."}, "notes": ["BoltzTraP2 interpolated the bands from 120 irreducible k-points. The sums over the Fermi surface are at 300 K, without spin–orbit coupling. The plasma frequency is Drude's, unscreened. All electrons are taken to have one mean free path λ, which isn't calculated. Correlations that make electrons heavier are left out."], "structure": {"cell": {"a": 7.516, "c": 3.559}, "sites": [["Hf", "3f", 0.4109, 0, 0], ["Hf", "3g", 0.7434, 0, 0.5], ["Ir", "1a", 0, 0, 0], ["Se", "2d", "1/3", "2/3", 0.5]], "relaxed_in": "r²SCAN", "starting_structure": "a guess, made by putting other elements into a known structure and scaling its cell"}, "values": {"plasma_frequency_eV": 3.54, "rms_fermi_velocity_1e5_m_per_s": 4.31, "resistivity_times_mean_free_path_1e-16_ohm_m2": 17.7, "lowest_plasma_frequency_eV": 1.77, "highest_plasma_frequency_eV": 5.59, "resistivity_times_mean_free_path_along_best_axis_1e-16_ohm_m2": 7.25, "resistivity_times_mean_free_path_along_worst_axis_1e-16_ohm_m2": 62.8}, "ground_state": {"method": "r²SCAN", "program": "dft", "energy_above_hull_meV_per_atom": 140, "magnetic_order": "none"}, "notes_on_the_results": {"notes": ["The plasma frequency is 1.77 eV in the ab plane and 5.59 along c, with a root mean square of 3.54. On their own k-mesh, these sums have 0.50 states per eV and atom at the Fermi level.", "The resistivity times λ is 62.8 × 10⁻¹⁶ Ω m² in the ab plane and 7.25 along c, with a harmonic mean of 17.7."]}, "run_times": {"this_property": ["r²SCAN single point with band energies, 2 runs (9 atoms, 297 k-points): 53 s (bands at 49 k-points) and 82 s (bands at 120 k-points) on 4 vCPUs (Intel Xeon).", "r²SCAN single point with band energies (9 atoms, 297 k-points, bands at 320 k-points): 25 s on 16 vCPUs (AMD EPYC).", "BoltzTraP2, band interpolation and Boltzmann transport, 2 runs (9 atoms, 9 bands): 5 s (49 irreducible k-points) and 5 s (120 irreducible k-points) on 4 vCPUs (AMD EPYC).", "Together these used 16 vCPU-minutes."]}}